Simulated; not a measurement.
{"property": "how strain changes a point defect's energies", "host": "monoclinic HfO2", "formula": "HfO2", "defect": "Ru on a site of Hf", "symbol": "Ru_Hf", "method": "Plane-wave PAW DFT, in a supercell of 144 sites with one k-point away from Γ, Gaussian smearing of 0.01 eV and no symmetry, at 0 K and without vibrations, dispersion or spin–orbit coupling. Each charge starts from its own lowest site, structure and spin, which a search of many sites, rebonded shapes and random moves had found in r²SCAN and HSE06, without strain. HSE06 relaxed the atoms to 0.005 eV/Å without strain, and to 0.01 at each strain of the series. DD-r²SCAN and r²SCAN each moved the atoms again, without strain. Each method has its own lattice and elastic constants, and its cutoff's middle is 510 eV in HSE06, 570 eV in DD-r²SCAN and 570 eV in r²SCAN. DD-r²SCAN is a dielectric-dependent global hybrid on r²SCAN, whose 22.0% of exact exchange is the inverse of r²SCAN's optical permittivity. Each relaxed cell was searched for lower electronic states, with an open shell's net spin held. A strained one starts from the unstrained structure and magnetic order, so another form may come lower under strain. Dipoles come from the stress less the perfect supercell's, averaged over the defect's own symmetry. Charged formation energies have Kumagai and Oba's correction, with r²SCAN's static permittivity and its slope in the strain. Their dipoles take the band edge's own slope, in place of the program's estimated offset.", "known_error": "Against measurements, and as a share of their mean size, HSE06 missed the volumes of 12 dopants in Si, Ge, GaAs and diamond by 20% on average, the pressure shifts of 16 levels in Si, Ge, GaAs and InP by 19%, and the traceless dipoles of 6 defects in Si and diamond by 26%, with every clear sign right. Most of those levels' shifts are largely the band's own. No other host was checked, and so no oxide or nitride.", "definitions": "Strain and stress are positive in tension. The conventional cell's a lies along x and its b in the plane of x and y, and tensors are listed as xx, yy, zz, yz, xz and xy. The elastic dipole is minus the formation energy's slope in the strain, with the atoms' chemical potentials fixed. The relaxation volume is that energy's slope in the pressure, where 1 Å³ is 6.24 meV/GPa. It's the crystal's change of volume at a fixed number of sites. An atom's listed neighbours are only its nearest, and may leave out bonds that are over about a tenth longer. A charged defect's values depend on where its electrons go, and have the Fermi level tied to the valence band's top unless they name the conduction band. Where a strain splits either edge, dipoles and slopes take its mean, while the series takes the highest valence state and the lowest conduction one. Under biaxial strain the crystal is a film on the named plane with a free face, and under uniaxial stress a bar along the named direction with free sides, both by linear elasticity. The values hold only for the printed form and its copies under the host's symmetry. Any form on an unlike site or along an unlike bond wasn't strained, though it can lie close in energy and have slopes of the other sign.", "notes": ["By the search it can also take the charge -4, -2 and +2, at which it wasn't strained.", "All the methods share a supercell and k-point that needn't have the host's symmetry. Where an unpaired electron has nearly equal orbitals to choose from, that can pick one or turn the dipole."], "host_crystal": {"space_group": "P2_1/c", "a_b_c_Å": {"HSE06": [5.127, 5.174, 5.302], "DD-r²SCAN": [5.102, 5.164, 5.274], "r²SCAN": [5.113, 5.182, 5.295]}, "β_in_HSE06_degrees": 99.6, "volume_per_atom_Å3": {"HSE06": 11.56, "DD-r²SCAN": 11.42, "r²SCAN": 11.53}, "bulk_modulus_GPa": {"HSE06": 209, "DD-r²SCAN": 202, "r²SCAN": 195}, "elastic_constants_in_HSE06_GPa": {"C11": 358, "C12": 180, "C13": 107, "C15": 45, "C22": 421, "C23": 174, "C25": -9, "C33": 305, "C35": 2, "C44": 97, "C46": -11, "C55": 101, "C66": 141}, "band_gap_eV": {"HSE06": 5.72, "DD-r²SCAN": 6.59, "r²SCAN": 4.59}, "gap_under_pressure_meV_per_GPa": {"HSE06": 0.4, "DD-r²SCAN": 7.8, "r²SCAN": 5.4}, "dipole_to_add_per_unit_charge_for_the_conduction_band_in_HSE06_eV": [0.9, 1.7, -2.1, 0.0, -2.7, 0.0]}, "states": [{"charge": 1, "net_spin_μB": 3, "structure_in_HSE06": {"point_group_within_0.04_Å": "1", "in_words": "One Ru has 6 O at 1.86 to 2.06 Å, and lies 0.24 Å from a site of Hf, which in the perfect crystal has 7 neighbours at a mean 2.15 Å. The largest moments, in μB, are 2.11 on Ru, 0.20 on O and 0.20 on O.", "nearest_atoms_Å": ["Ru 0.00 0.00 0.00", "O 1.56 -1.01 0.11", "O 0.95 1.41 -0.88", "O 0.65 0.72 1.66", "O -0.72 -1.19 -1.51", "O -1.10 -1.41 1.01", "O -1.57 1.13 0.68"]}, "Bader_charges_and_volumes_in_HSE06": "Ru +2.23 e and 10.0 Å³; the perfect host's Hf +2.77 e and 9.8 Å³; the perfect host's O -1.39 e and 12.5 Å³", "elastic_dipole_eV": {"HSE06": [-6.3, -7.4, 1.1, -1.6, 3.2, -6.4], "DD-r²SCAN": [-6.6, -7.7, 0.4, -1.6, 3.1, -6.5], "r²SCAN": [-5.7, -6.5, 0.5, -1.4, 2.8, -5.9]}, "relaxation_volume_Å3": {"HSE06": -2.7, "DD-r²SCAN": -3.0, "r²SCAN": -2.6}, "relaxation_volume_with_the_Fermi_level_at_the_conduction_band_Å3": {"HSE06": -2.6, "DD-r²SCAN": -1.7, "r²SCAN": -1.8}, "slopes_of_the_formation_energy": {"meV_per_%_of_biaxial_strain": {"(0 0 1)": {"HSE06": 158, "DD-r²SCAN": 156, "r²SCAN": 135}}, "meV_per_%_of_strain_under_uniaxial_stress": {"[1 0 0]": {"HSE06": 51, "DD-r²SCAN": 51, "r²SCAN": 46}}}}, {"charge": 0, "net_spin_μB": 2, "structure_in_HSE06": {"point_group_within_0.04_Å": "1", "in_words": "One Ru has 6 O at 1.93 to 2.19 Å, and lies 0.22 Å from a site of Hf, which in the perfect crystal has 7 neighbours at a mean 2.15 Å. The largest moments, in μB, are 1.55 on Ru and 0.10 on O.", "nearest_atoms_Å": ["Ru 0.00 0.00 0.00", "O 1.60 -1.06 0.12", "O 0.68 0.73 1.68", "O 1.00 1.46 -0.88", "O -1.11 -1.46 1.01", "O -1.61 1.14 0.74", "O -0.72 -1.33 -1.58"]}, "Bader_charges_and_volumes_in_HSE06": "Ru +1.95 e and 11.0 Å³", "elastic_dipole_eV": {"HSE06": [-3.5, -7.6, -1.2, -0.4, 1.9, -4.6], "DD-r²SCAN": [-3.2, -7.4, -0.4, -0.3, 1.8, -4.6], "r²SCAN": [-2.6, -6.4, -0.4, -0.2, 1.6, -4.3]}, "relaxation_volume_Å3": {"HSE06": -2.5, "DD-r²SCAN": -1.9, "r²SCAN": -1.7}, "slopes_of_the_formation_energy": {"meV_per_%_of_biaxial_strain": {"(0 0 1)": {"HSE06": 106, "DD-r²SCAN": 107, "r²SCAN": 92}}, "meV_per_%_of_strain_under_uniaxial_stress": {"[1 0 0]": {"HSE06": 14, "DD-r²SCAN": 11, "r²SCAN": 8}}}}, {"charge": -1, "net_spin_μB": 1, "structure_in_HSE06": {"point_group_within_0.04_Å": "1", "in_words": "One Ru has 6 O at 1.99 to 2.22 Å, and lies 0.22 Å from a site of Hf, which in the perfect crystal has 7 neighbours at a mean 2.15 Å. The largest moments, in μB, are 0.85 on Ru.", "nearest_atoms_Å": ["Ru 0.00 0.00 0.00", "O 1.70 -1.02 0.10", "O 0.73 0.78 1.69", "O 1.10 1.53 -0.92", "O -1.12 -1.48 1.02", "O -1.64 1.18 0.79", "O -0.71 -1.34 -1.62"]}, "Bader_charges_and_volumes_in_HSE06": "Ru +1.61 e and 12.3 Å³", "elastic_dipole_eV": {"HSE06": [2.5, -5.3, -1.1, 0.0, 0.6, -2.6], "DD-r²SCAN": [3.7, -5.2, 0.8, 0.0, 0.2, -2.6], "r²SCAN": [3.4, -4.7, 0.3, 0.1, 0.2, -2.4]}, "relaxation_volume_Å3": {"HSE06": -0.2, "DD-r²SCAN": 1.3, "r²SCAN": 1.0}, "relaxation_volume_with_the_Fermi_level_at_the_conduction_band_Å3": {"HSE06": -0.3, "DD-r²SCAN": 0.0, "r²SCAN": 0.2}, "slopes_of_the_formation_energy": {"meV_per_%_of_biaxial_strain": {"(0 0 1)": {"HSE06": 20, "DD-r²SCAN": 23, "r²SCAN": 16}}, "meV_per_%_of_strain_under_uniaxial_stress": {"[1 0 0]": {"HSE06": -44, "DD-r²SCAN": -57, "r²SCAN": -52}}}}], "levels": [{"transition": "(+1/0)", "above_the_valence_band_eV": {"HSE06": 1.78, "DD-r²SCAN": 2.21, "r²SCAN": 1.37}, "growth_of_its_distance_from_the_valence_band_meV_per_GPa": {"HSE06": 1, "DD-r²SCAN": 7, "r²SCAN": 6}, "growth_of_its_distance_from_the_conduction_band_meV_per_GPa": {"HSE06": -1, "DD-r²SCAN": 1, "r²SCAN": 0}}, {"transition": "(0/-1)", "above_the_valence_band_eV": {"HSE06": 2.74, "DD-r²SCAN": 3.2, "r²SCAN": 2.22}, "growth_of_its_distance_from_the_valence_band_meV_per_GPa": {"HSE06": 14, "DD-r²SCAN": 20, "r²SCAN": 17}, "growth_of_its_distance_from_the_conduction_band_meV_per_GPa": {"HSE06": -14, "DD-r²SCAN": -12, "r²SCAN": -12}}], "agreement_of_the_methods": "Each of the defect's volumes and slopes has 3 methods. Of the 13 that aren't close to zero, they differ on the sign of 1 (the volume of the charge -1), and their range is a median 29% of the largest size. They agree on the order of the charges' volumes.", "series_in_HSE06": {"hydrostatic_pressure": {"volume_change_%": [-1.5, 0.0, 1.5], "pressure_GPa": [3.05, 0.0, -3.16], "band_gap_eV": [5.732, 5.718, 5.723], "charge_+1": {"change_in_formation_energy_meV": [-57, 0, 40], "the_same_at_the_conduction_band_meV": [-43, 0, 45], "mean_distance_from_Ru_to_its_6_nearest_O_Å": [1.974, 1.977, 1.98]}, "charge_0": {"change_in_formation_energy_meV": [-44, 0, 51], "mean_distance_from_Ru_to_its_5_nearest_O_Å": [2.003, 2.009, 2.015]}, "charge_-1": {"change_in_formation_energy_meV": [9, 0, 14], "mean_distance_from_Ru_to_its_6_nearest_O_Å": [2.09, 2.099, 2.107]}, "(+1/0)_above_the_valence_band_eV": [1.79, 1.778, 1.789], "(0/-1)_above_the_valence_band_eV": [2.796, 2.743, 2.706]}, "biaxial_strain_on_(0 0 1)": {"strain_%": [-2.0, -1.0, 0.0, 1.0, 2.0], "stress_GPa": [-8.91, -4.41, 0.0, 4.24, 8.28], "volume_change_per_unit_strain": 1.08, "band_gap_eV": [5.882, 5.782, 5.718, 5.67, 5.63], "rise_of_the_valence_top_beyond_its_mean_slope_meV": [-37, -8, 0, -7, -28], "charge_+1": {"change_in_formation_energy_meV": [-384, -174, 0, 141, 250], "the_same_at_the_conduction_band_meV": [-220, -110, 0, 92, 161], "mean_distance_from_Ru_to_its_6_nearest_O_Å": [1.958, 1.968, 1.977, 1.985, 1.992]}, "charge_0": {"change_in_formation_energy_meV": [-234, -112, 0, 100, 188], "mean_distance_from_Ru_to_its_5_nearest_O_Å": [1.992, 2.0, 2.009, 2.017, 2.025]}, "charge_-1": {"change_in_formation_energy_meV": [-36, -20, 0, 20, 39], "mean_distance_from_Ru_to_its_6_nearest_O_Å": [2.074, 2.087, 2.099, 2.11, 2.122]}, "(+1/0)_above_the_valence_band_eV": [1.927, 1.84, 1.778, 1.737, 1.716], "(0/-1)_above_the_valence_band_eV": [2.941, 2.834, 2.743, 2.663, 2.594]}, "uniaxial_stress_along_[1 0 0]": {"strain_%": [-1.0, 0.0, 1.0], "stress_GPa": [-2.48, 0.0, 2.59], "volume_change_per_unit_strain": 0.49, "band_gap_eV": [5.737, 5.718, 5.7], "charge_+1": {"change_in_formation_energy_meV": [-50, 0, 48], "the_same_at_the_conduction_band_meV": [-31, 0, 30], "mean_distance_from_Ru_to_its_6_nearest_O_Å": [1.975, 1.977, 1.978]}, "charge_0": {"change_in_formation_energy_meV": [-13, 0, 13], "mean_distance_from_Ru_to_its_5_nearest_O_Å": [2.005, 2.009, 2.013]}, "charge_-1": {"change_in_formation_energy_meV": [45, 0, -42], "mean_distance_from_Ru_to_its_6_nearest_O_Å": [2.096, 2.099, 2.101]}, "(+1/0)_above_the_valence_band_eV": [1.814, 1.778, 1.743], "(0/-1)_above_the_valence_band_eV": [2.801, 2.743, 2.688]}}, "run_times": ["HSE06 relaxation and search for lower states of the perfect supercell, in the DFT code (144 atoms): 42 s on one H200.", "HSE06 relaxation and search for lower states, in the DFT code, 3 runs (144 atoms): 40 to 61 s each on one H200.", "HSE06 relaxations and searches for lower states under strain of the perfect supercell, in the DFT code, 2 runs (144 atoms): 76 to 92 s each on one H200.", "HSE06 relaxations and searches for lower states under strain of the perfect supercell, in the DFT code (144 atoms): 138 s on one H100.", "HSE06 relaxations and searches for lower states under strain, in the DFT code, 3 runs (144 atoms): 213 to 452 s each on one H200.", "DD-r²SCAN relaxation and search for lower states of the perfect supercell, in the DFT code (144 atoms): 56 s on one H200.", "DD-r²SCAN relaxation and search for lower states, in the DFT code, 3 runs (144 atoms): 55 to 116 s each on one H200.", "r²SCAN relaxation and search for lower states of the perfect supercell, in the DFT code (144 atoms): 178 s on 16 vCPUs (AMD EPYC).", "r²SCAN relaxation and search for lower states, in the DFT code, 3 runs (144 atoms): 242 to 581 s each on 16 vCPUs (AMD EPYC)."]}